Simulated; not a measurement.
{"series": "Competing phases: Ruddlesden–Popper A₂SnO₄, stress-free", "what_changes": "A", "about": "These values are gathered from the members' own records, and the series may have further members that aren't given here. A pair of members is compared in the methods that have both. The methods disagree on it if two put it in opposite orders, each by more than any stated margin, and it's otherwise too close to tell if one is within that margin. Signs are counted likewise. A percentage is null where the mean size is within the margin. Agreement between methods doesn't show that they're right.", "quantities": [{"quantity": "its energy over the compounds into which it could split, in meV per formula unit", "methods_and_checks": ["DFT in VASP at 0 K, in small ordered cells, from structures that the learned potential PET-MAD proposed. Each functional has its own relaxations, but for HSE06, which is on the r²SCAN+rVV10 structures. For such cells it has no check against measurements."], "members": [{"member": "Ba", "r²SCAN+rVV10": -427.7, "PBEsol": -478.5, "LDA": -460.3, "HSE06": -454.7}, {"member": "Ca", "r²SCAN+rVV10": 168.9, "PBEsol": 75.2, "LDA": 153.0, "HSE06": 50.6}, {"member": "Sr", "r²SCAN+rVV10": -103.6, "PBEsol": -136.1, "LDA": -92.9, "HSE06": -157.4}], "agreement": {"margin": 1.5, "all methods": {"on_each_member's_sign": {"agree": 3, "disagree": 0}, "on_each_pair's_order": {"agree": 3, "disagree": 0}}, "PBEsol against r²SCAN+rVV10": {"on_each_member's_sign": {"agree": 3, "disagree": 0}, "on_each_pair's_order": {"agree": 3, "disagree": 0}, "mean_difference": -59.0, "mean_absolute_difference_as_percent_of_the_mean_size": 25.3, "mean_absolute_difference_in_changes_between_members_as_percent_of_their_mean_size": 10.3}, "LDA against r²SCAN+rVV10": {"on_each_member's_sign": {"agree": 3, "disagree": 0}, "on_each_pair's_order": {"agree": 3, "disagree": 0}, "mean_difference": -12.6, "mean_absolute_difference_as_percent_of_the_mean_size": 8.5, "mean_absolute_difference_in_changes_between_members_as_percent_of_their_mean_size": 7.3}, "HSE06 against r²SCAN+rVV10": {"on_each_member's_sign": {"agree": 3, "disagree": 0}, "on_each_pair's_order": {"agree": 3, "disagree": 0}, "mean_difference": -66.4, "mean_absolute_difference_as_percent_of_the_mean_size": 28.4, "mean_absolute_difference_in_changes_between_members_as_percent_of_their_mean_size": 15.3}}}]}